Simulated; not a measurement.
{"subject": "a clean grain boundary", "material": "RuAl (CsCl type)", "boundary": "Σ5 (430)/(100)[001] asymmetric tilt boundary", "method": "Plane-wave PAW DFT in our DFT code, at 0 K, without vibrations or spin–orbit coupling. The cell is a periodic bicrystal of 88 atoms, with two equivalent boundaries about 13 Å apart. r²SCAN relaxed its atoms (to 0.01 eV/Å, from a shaken start in place of the program's test for saddles) and its third vector, with the other two held at r²SCAN's bulk lattice. The boundary's energy is the bicrystal's excess over the perfect crystal, on the same k-points in the plane. The work of separation is the energy to part one boundary into two faces in the same repeat, so it has no plastic work and no larger reconstruction. The faces are as the cut leaves them, and may keep part of the boundary. r²SCAN relaxed the faces on a coarser mesh, and their energy is on the bicrystal's. The values in PBEsol and RPBE are single points on r²SCAN's structures, scaled evenly to each method's own bulk volume. The bicrystal's mesh has 80 k-points, a Gaussian smearing of 0.15 eV is extrapolated to none, and the smooth cutoff's middle is 450 eV in r²SCAN, 450 eV in PBEsol and 450 eV in RPBE. The search for lower electronic states was on for these energies.", "search": "Potentials only proposed the structures. 2,710 trials, many with annealing, varied the grains' slide and the boundary's number of atoms, in repeats of up to 2 coincidence cells, at the crystal's own composition. Most ran on the learned potential NEP89, and the learned potential PET-MAD ranked the best. The first two searches, which were independent, did not end on the same energy. r²SCAN relaxed 5 candidates, and this is the lowest that ended soundly, or the simplest within 0.003 J/m² plus 0.7% of it. The cut is the weakest that the potential found among 72 flat and wavy ones, with the two weakest compared in r²SCAN.", "lab_check": "Our energies of conducting compounds' boundaries have no lab check, as we found no usable measurement.", "our_tests": "These are of samples from all our crystals. Of 62 boundaries searched again, about three times as long and from other seeds, 4 fell by 3 to 5% in energy and no other by over 1%. In 30, grains 1.7 times as thick changed the energy by 1.3% on average (at most 6.5%), and the excess volume by 0.03 Å (10% of its mean). Relaxing 13 again, with no symmetry and the program's own tolerances and test for saddles, left 12 within 0.5%, while one grain of the other transformed. On six, VASP's r²SCAN was within 3% of our DFT code's in the work of separation, and in the energy within 4%, or 0.003 J/m² for a twin of 0.02.", "doubts": ["Its work of separation is an upper bound, as a larger repeat or a further search may find a weaker cut.", "Some of these results are doubtful; see the notes after them."], "geometry": {"disorientation_deg": 36.9, "lower_grain's_directions": {"x": "[001]", "y": "[3-40]"}, "r²SCAN_lattice_constants_A": [2.983, 2.983, 2.983], "in_series": ["the misorientation of the (310) twin, on other planes through [001], at 18.4° (the plane's inclination to (310))"]}, "boundary_energy_J_m2": {"r²SCAN": 1.413, "PBEsol": 1.436, "RPBE": 1.27}, "work_of_separation_J_m2": {"r²SCAN": 3.55, "PBEsol": 3.8, "RPBE": 3.07}, "agreement": "The methods agree on the sign of the boundary's energy, and span 12% of r²SCAN's value. The methods agree on the sign of the work of separation, and span 21% of r²SCAN's value.", "r²SCAN_form": {"about": "A bond joins unlike atoms within 3.23 Å, so any between like atoms go uncounted. An atom is disturbed if its nearest shells, of twelve or more atoms, lie, as a root mean square, over a tenth of the shortest bond from their places in either grain. A hole's radius is the distance from its middle to the nearest nucleus. Counts are for one boundary.", "excess_volume_A3_per_A2": 0.27, "repeat_in_coincidence_cells": 1, "repeat's_area_A2": 44.5, "the_boundary's_plane_is": "no mirror or glide plane", "disturbed_atoms_per_nm2": 45.0, "net_bonds_missing_per_nm2": 18.0, "bonds_cut_in_separation_per_nm2": 24.7, "shortest_distances_A": {"bicrystal": {"Al–Al": 2.57, "Al–Ru": 2.44, "Ru–Ru": 2.6}, "bulk": {"Al–Al": 2.98, "Al–Ru": 2.58, "Ru–Ru": 2.98}}, "roomiest_hole's_radius_A": {"bicrystal": 2.13, "bulk": 1.67}}, "r²SCAN_sites": {"about": "The 12 most disturbed of the boundary's unlike sites, and then the bulk's.", "columns": ["element", "height_over_the_boundary_A", "in_each_repeat", "bonds", "shortest_bond_A", "mean_bond_A", "voronoi_volume_A3"], "rows": [["Ru", 0.32, 1, 4, 2.46, 2.82, 15.7], ["Al", 0.56, 1, 7, 2.47, 2.61, 14.3], ["Al", 0.71, 1, 6, 2.46, 2.49, 13.9], ["Al", 0.09, 1, 9, 2.59, 2.72, 15.1], ["Al", 1.0, 1, 6, 2.44, 2.46, 12.8], ["Ru", -1.45, 1, 8, 2.6, 2.65, 14.8], ["Ru", 1.95, 1, 6, 2.63, 2.69, 14.0], ["Al", -1.71, 1, 6, 2.48, 2.54, 14.0], ["Al", -2.14, 1, 7, 2.46, 2.56, 13.8], ["Ru", 1.91, 1, 6, 2.47, 2.58, 13.5], ["Al", -1.32, 1, 6, 2.46, 2.51, 13.5], ["Ru", -0.73, 1, 8, 2.46, 2.54, 12.9], ["Ru", "bulk", null, 8, 2.58, 2.58, 13.3], ["Al", "bulk", null, 8, 2.58, 2.58, 13.3]]}, "r²SCAN_other_forms": [{"repeat_in_coincidence_cells": 2, "boundary_energy_J_m2": 1.447, "excess_volume_A3_per_A2": 0.28}, {"repeat_in_coincidence_cells": 1, "boundary_energy_J_m2": 1.457, "excess_volume_A3_per_A2": 0.27}], "r²SCAN_structure": {"about": "The relaxed bicrystal, in Cartesian Å. One boundary lies at z = 13.39, and the other at about 0.", "cell": [[2.983, 0.0, 0.0], [0.0, 14.915, 0.0], [0.0, -1.525, 26.786]], "atoms": ["Ru 0.00 8.55 0.35", "Ru 0.00 12.56 0.86", "Al 1.49 10.54 0.93", "Ru 0.00 1.76 1.07", "Al 1.49 14.57 1.33", "Ru 0.00 5.93 1.71", "Al 1.49 3.84 1.75", "Al 1.49 8.02 2.35", "Ru 0.00 10.15 2.85", "Al 1.49 12.27 3.04", "Ru 0.00 14.34 3.30", "Al 1.49 1.52 3.36", "Ru 0.00 3.57 3.74", "Al 1.49 5.67 3.90", "Ru 0.00 7.73 4.41", "Al 1.49 9.82 4.90", "Ru 0.00 11.94 5.10", "Al 1.49 14.02 5.40", "Ru 0.00 1.21 5.52", "Al 1.49 3.29 5.83", "Ru 0.00 5.39 6.06", "Al 1.49 7.46 6.50", "Ru 0.00 9.53 6.95", "Al 1.49 11.63 7.17", "Ru 0.00 13.70 7.49", "Al 1.49 0.90 7.61", "Ru 0.00 2.98 7.91", "Al 1.49 5.10 8.11", "Ru 0.00 7.18 8.60", "Al 1.49 9.25 9.10", "Ru 0.00 11.34 9.27", "Al 1.49 13.39 9.64", "Ru 0.00 0.57 9.71", "Al 1.49 2.64 9.97", "Ru 0.00 4.77 10.16", "Al 1.49 6.90 10.66", "Al 1.49 11.08 11.25", "Ru 0.00 8.98 11.30", "Al 1.49 0.35 11.68", "Ru 0.00 13.15 11.94", "Al 1.49 4.37 12.07", "Ru 0.00 2.36 12.15", "Ru 0.00 6.36 12.66", "Al 1.49 8.32 13.48", "Ru 1.49 11.01 13.71", "Al 1.49 13.90 13.95", "Al 1.49 2.21 14.10", "Al 1.49 5.46 14.40", "Ru 0.00 12.47 15.30", "Ru 0.00 0.62 15.31", "Ru 0.00 9.64 15.34", "Ru 0.00 3.75 15.40", "Ru 0.00 7.04 15.52", "Al 1.49 -0.82 16.86", "Al 1.49 2.17 16.87", "Al 1.49 11.13 16.91", "Al 1.49 5.26 16.99", "Al 1.49 8.27 17.13", "Ru 0.00 0.68 18.35", "Ru 0.00 3.68 18.35", "Ru 0.00 12.66 18.38", "Ru 0.00 6.71 18.46", "Ru 0.00 9.75 18.47", "Al 1.49 2.16 19.83", "Al 1.49 5.15 19.86", "Al 1.49 -0.76 19.90", "Al 1.49 8.24 19.93", "Al 1.49 11.23 19.96", "Ru 0.00 3.64 21.32", "Ru 0.00 6.68 21.33", "Ru 0.00 0.74 21.42", "Ru 0.00 9.71 21.44", "Ru 0.00 12.71 21.44", "Al 1.49 5.12 22.67", "Al 1.49 8.13 22.80", "Al 1.49 2.26 22.88", "Al 1.49 11.22 22.92", "Al 1.49 -0.71 22.93", "Ru 0.00 6.35 24.27", "Ru 0.00 9.64 24.39", "Ru 0.00 3.75 24.45", "Ru 0.00 12.77 24.49", "Ru 0.00 0.92 24.49", "Al 1.49 7.93 25.40", "Al 1.49 11.18 25.69", "Al 1.49 -0.51 25.84", "Ru 1.49 2.38 26.08", "Al 1.49 5.07 26.31"]}, "notes_on_the_results": {"doubts": ["The grains are distorted even in their middles (an atom's neighbours lie up to 0.14 Å from their places), so the two boundaries interact. ", "Its other forms may differ from it only in their grains' thickness.", "In r²SCAN, PBEsol and RPBE the cleaved cell is spin-polarised."]}, "run_times": ["search for the boundary's low forms, on the learned potential NEP89 (in LAMMPS) and the learned potential PET-MAD, 4 runs: 891 to 1,239 s each on 16 vCPUs (AMD EPYC, Intel Xeon).", "r²SCAN relaxation of the bulk, in our DFT code (2 atoms): 21 s on 16 vCPUs (AMD EPYC).", "r²SCAN relaxation of one form of the boundary, with single points of it and of the perfect crystal, in our DFT code, 3 runs (88 to 98 atoms): 206 to 258 s each on 16 vCPUs (AMD EPYC).", "r²SCAN relaxation of one form of the boundary, with single points of it and of the perfect crystal, in our DFT code, 2 runs (184 to 200 atoms): 474 to 643 s each on 32 vCPUs (Intel Xeon).", "r²SCAN single points of the bicrystal and the perfect crystal, in our DFT code, 2 runs (88 atoms): 1,065 to 1,106 s each on 16 vCPUs (AMD EPYC).", "search for the weakest cut, on the learned potential PET-MAD (88 atoms): 108 s on 16 vCPUs (AMD EPYC).", "r²SCAN relaxation and single point of the cleaved cell, in our DFT code, 2 runs (88 atoms): 2,095 to 2,174 s each on 32 vCPUs (AMD EPYC, Intel Xeon).", "PBEsol relaxation of the bulk, in our DFT code (2 atoms): 11 s on 16 vCPUs (AMD EPYC).", "PBEsol single points of the bicrystal and the perfect crystal, in our DFT code (88 atoms): 336 s on 16 vCPUs (AMD EPYC).", "PBEsol single point of the cleaved cell, in our DFT code (88 atoms): 352 s on 32 vCPUs (Intel Xeon).", "RPBE relaxation of the bulk, in our DFT code (2 atoms): 16 s on 16 vCPUs (AMD EPYC).", "RPBE single points of the bicrystal and the perfect crystal, in our DFT code (88 atoms): 484 s on 16 vCPUs (AMD EPYC).", "RPBE single point of the cleaved cell, in our DFT code (88 atoms): 275 s on 32 vCPUs (AMD EPYC).", "r²SCAN single points of the bicrystal and the perfect crystal, in our DFT code (200 atoms): 3,272 s on 32 vCPUs (AMD EPYC)."]}